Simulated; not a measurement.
{"formula": "PoS2", "space_group": "C2/m", "property": "band gap", "method": {"name": "HSE06, without phonons or spin–orbit coupling, but for the values that name the coupling", "program": "dft", "known_error": "We have no test against measurement on compounds of Po or At, and in our tests on 56 of Tl, Pb or Bi, HSE06 without spin–orbit coupling missed the measured gap by 0.5 eV on average, and was usually too wide."}, "notes": ["HSE06's band edges were sought on its k-mesh, at points where the ground state's bands lie at or near their edges, and where its own levels pointed to a narrower gap. So a place that symmetry doesn't fix is usually taken from those bands, and is only rough.", "The change that spin–orbit coupling makes to the gap is from HSE06 made self-consistent with it.", "In our tests on 16 gaps under 4 eV, HSE06 with the coupling was 0.2 eV narrower than measured on average, and it can be 1 eV narrower in an ionic crystal.", "Coordinates of k are in the reciprocal axes of the conventional cell.", "The remaining notes are on the crystal's structure and ground state.", "Nearly all the compounds of Po from which the hull is built are copies of like elements' compounds, so a missing competing phase is likelier than usual."], "structure": {"cell": {"a": 8.216, "b": 3.912, "c": 5.029, "beta": 91.37}, "sites": [["Po", "2a", 0, 0, 0], ["S", "4i", 0.4047, 0, 0.358]], "relaxed_in": "r²SCAN+rVV10", "starting_structure": "a guess, made by putting other elements into another crystal's structure, with its cell estimated from like compounds, by learned potentials and a fit to DFT's volumes"}, "values": {"band_gap_eV": 1.59, "gap_type": "indirect", "valence_top_at": "zone-boundary point k = (1, 0, 0)", "conduction_bottom_at": "near k = (0.48, 0, −0.24)", "least_direct_gap_eV": 2.15, "least_direct_gap_at": "near k = (0.01, 0, 0.27)", "band_gap_with_spin_orbit_eV": 1.24, "gap_type_with_spin_orbit": "direct, or nearly so", "least_direct_gap_with_spin_orbit_eV": 1.24}, "ground_state": {"method": "r²SCAN+rVV10", "program": "dft", "energy_above_hull_meV_per_atom": 11, "band_gap_eV": 1.15, "band_gap_with_spin_orbit_eV": 0.83, "magnetic_order": "none"}, "notes_on_the_results": {"notes": ["The remaining notes are on the crystal's structure and ground state.", "The crystal's relaxation began in space group C2 with 3 atoms in the primitive cell, and ended within 0.03 Å of the higher symmetry of space group C2/m."]}, "run_times": {"this_property": ["HSE06 single point with band energies, 2 runs (3 atoms): 9 s (50 k-points, bands at 3 k-points) and 33 s (243 k-points, bands at 13 k-points) on 16 vCPUs (Intel Xeon).", "HSE06+SOC single point with band energies (3 atoms, 50 k-points, bands at 3 k-points): 57 s on 16 vCPUs (Intel Xeon).", "Together these used 26 vCPU-minutes."]}}